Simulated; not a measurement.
{"title": "A radical breaks one of a surface atom's bonds (the etchant: Br; the surface: Si(111), with one Cl on each top Si atom; the site: 1; the bond: to *Si (a back bond); the atom's end groups: Cl₃; the atom's bonds to the solid: 1; the atom that the radical attacks: the reacting one; the earlier steps: 2 × Cl₂)", "sort": "a radical breaks one of a surface atom's bonds", "series": [{"series": "A radical breaks one of a surface atom's bonds (the surface: Si(111), with one Cl on each top Si atom; the site: 1; the bond: to *Si (a back bond); the atom's end groups: Cl₃; the atom's bonds to the solid: 1; the atom that the radical attacks: the reacting one; the earlier steps: 2 × Cl₂)", "what_changes": "the etchant", "here": "Br"}, {"series": "A radical breaks one of a surface atom's bonds (the etchant: Br; the atom's end groups: Cl₃; the atom's bonds to the solid: 1; the atom that the radical attacks: the reacting one; the earlier steps: 2 × Cl₂; the kind of bond: one to the solid)", "what_changes": "the surface and its site", "here": "Si(111), with one Cl on each top Si atom; site 1; (*Si)SiCl₃; bond to *Si (a back bond)"}, {"series": "A radical breaks one of a surface atom's bonds (the etchant: Br; the surface: Si(111), with one Cl on each top Si atom; the site: 1; the atom's end groups at first: Cl; the atom that the radical attacks: the reacting one; the kind of bond: one to the solid; the earlier steps' gas: Cl₂)", "what_changes": "the number of earlier steps on that atom", "here": "2, (*Si)SiCl₃, bond to *Si (a back bond)"}], "method": "The structures were to be converged with r²SCAN+rVV10 on a slab, in the DFT code, after any search for them with a learned potential.", "no_result": "The step wasn't searched, since the product of the earlier step (*Si)₂SiCl₂ + Cl₂(g) → (*Si)SiCl₃ + *SiCl rearranged as it relaxed. ", "run_times": ["search for the lowest product with the learned potential PET-MAD and D3(BJ), 3 runs (74 to 76 atoms): 94 to 251 s each on 16 vCPUs (AMD EPYC, Intel Xeon).", "r²SCAN+rVV10 relaxation, with the learned potential PET-MAD choosing the steps, 4 runs (72 to 76 atoms): 22 to 36 s each on 16 vCPUs (AMD EPYC).", "r²SCAN+rVV10 single point, with a search for lower electronic states, 4 runs (72 to 76 atoms): 39 to 45 s each on 16 vCPUs (AMD EPYC).", "r²SCAN+rVV10 relaxation of a molecule in the DFT code, with the learned potential PET-MAD choosing the steps (2 atoms): 10 s on 8 vCPUs (AMD EPYC).", "r²SCAN+rVV10 single point of a molecule in the DFT code, with a search for lower electronic states (2 atoms): 13 s on 8 vCPUs (AMD EPYC)."]}